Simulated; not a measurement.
{"property": "segregation of a dopant, solute or vacancy to a planar fault", "host": "Si", "host_structure": "diamond-cubic", "fault": "coherent twin boundary on (1 1 1)", "guest": "Sb on a site of Si, at a charge of +1", "series": ["Guests on sites of Si at the coherent twin boundary on (1 1 1) in diamond-cubic Si"], "definition": "A segregation energy is that of the cell with the guest at a site, less that with it at the reference, 8.2 Å from the fault's middle. A negative one means that the fault binds the guest. The cell has a uniform background of opposite charge, and no free carriers. The record is for this charge alone, which needn't be the stable one.", "method": "r²SCAN in VASP 6.6.1, with plane waves and PAW, in a fixed periodic cell of 288 sites, in which the faults lie 19 Å apart and the guest 13.3 Å from its images. The learned potential PET-MAD, which knows no charge, relaxed 24 starts, with the guest or its neighbours pushed off each site. r²SCAN relaxed every atom, from each ideal site, shaken and without symmetry. It took the PAW files Si and Sb_GW, and our own optimiser moved the atoms. Any Bader charges are critic2's, on VASP's grid, and any moments are within the PAW spheres. The plane waves had a cutoff of 350 eV, with Gaussian smearing of 0.01 eV, and energies are taken to zero width. The k-mesh was 2×2×1, shifted off Γ. Each final structure was run with and without spin, unless it had closed shells and a gap of over 0.4 eV, and the lower state kept. HSE06 and PBEsol repeated the main sites as single points on r²SCAN's structures, at 350 and 350 eV. The structures were scaled by 0.999 for PBEsol, which brings the pure host to that functional's own volume. HSE06 began from r²SCAN's spin, at the one k-point (¼, ¼, ¼) and with a coarser grid for the orbitals, and its energies add r²SCAN's change from those to its own mesh and grid. There is no spin–orbit coupling, and no vibration or temperature. Neighbours are listed out to 2.87 Å, or to 1.22 times the nearest one's distance if that is more. The clean fault's and the perfect crystal's values are from smaller cells, with their own meshes and cutoffs. VASP's warning BRMIX is harmless where it comes from starting a charged cell with neutral atoms' densities.", "known_errors": "No segregation energy has been checked against a measurement. Wider or longer cells moved ten guests' energies by 0.003 eV (3%) on average, and at most by 0.019. A search with about three times the starts, and harder shakes, changed one of 32 cases drawn at random by over 0.01 eV: an interstitial H, by 0.08. None of those guests had a lone pair. Any checks and tests that are quoted were made in another program, our DFT code, on like cells. On 33 cases in semiconductors, the two programs' segregation energies differed on average by 0.005 eV (2%) in r²SCAN and 0.004 (2%) in HSE06, and at most by 0.04 of 1.5 eV.", "segregation_energy_on_the_site_nearest_the_fault's_middle_eV": {"r2SCAN": -0.05, "HSE06": -0.041, "PBEsol": -0.045}, "agreement": "The methods agree on the sign. They span 0.009, or 20% of their mean size.", "sites": [{"height_ang": -1.19, "segregation_energy_eV": {"r2SCAN": -0.05, "HSE06": -0.041, "PBEsol": -0.045}, "r2SCAN": {"without_the_guest": {"stacking": "hexagonal", "neighbours_ang": "3 Si at 2.356, 1 Si at 2.374"}, "neighbours_ang": "3 Si at 2.562, 1 Si at 2.577", "move_off_the_site_ang": 0.01, "bader_charge_e": -0.4, "gap_on_a_mesh_that_misses_the_band_edges_eV": 0.8}}, {"height_ang": -1.97, "segregation_energy_eV": {"r2SCAN": -0.003, "HSE06": 0.0, "PBEsol": 0.0}, "r2SCAN": {"without_the_guest": {"stacking": "cubic", "neighbours_ang": "4 Si at 2.356"}, "neighbours_ang": "4 Si at 2.560", "move_off_the_site_ang": 0.01, "bader_charge_e": -0.4, "gap_on_a_mesh_that_misses_the_band_edges_eV": 0.78}}, {"height_ang": -4.33, "segregation_energy_eV": {"r2SCAN": 0.004}, "r2SCAN": {"without_the_guest": {"stacking": "cubic", "neighbours_ang": "4 Si at 2.355"}, "neighbours_ang": "4 Si at 2.558", "move_off_the_site_ang": 0.0, "bader_charge_e": -0.4, "gap_on_a_mesh_that_misses_the_band_edges_eV": 0.81}}, {"height_ang": -5.11, "segregation_energy_eV": {"r2SCAN": -0.003}, "r2SCAN": {"without_the_guest": {"stacking": "cubic", "neighbours_ang": "4 Si at 2.355"}, "neighbours_ang": "4 Si at 2.559", "move_off_the_site_ang": 0.0, "bader_charge_e": -0.4, "gap_on_a_mesh_that_misses_the_band_edges_eV": 0.82}}, {"height_ang": -7.47, "segregation_energy_eV": {"r2SCAN": 0.0}, "r2SCAN": {"without_the_guest": {"stacking": "cubic", "neighbours_ang": "4 Si at 2.355"}, "neighbours_ang": "4 Si at 2.559", "move_off_the_site_ang": 0.0, "bader_charge_e": -0.4, "gap_on_a_mesh_that_misses_the_band_edges_eV": 0.83}}, {"height_ang": 8.25, "role": "the reference", "stands_at_eV": 0.0, "r2SCAN": {"without_the_guest": {"stacking": "cubic", "neighbours_ang": "4 Si at 2.355"}, "neighbours_ang": "4 Si at 2.559", "move_off_the_site_ang": 0.0, "bader_charge_e": -0.4, "gap_on_a_mesh_that_misses_the_band_edges_eV": 0.83}}], "clean_fault_r2SCAN": {"energy_mJ_per_m2": 19.0, "expansion_along_the_normal_ang": 0.017, "volume_for_each_site_ang3": 20.14}, "perfect_crystal_r2SCAN": {"space_group": "Fd-3m (227)", "unstrained_cell_to_which_the_indices_refer": {"a_ang": 5.44, "b_ang": 5.44, "c_ang": 5.44, "alpha": 90.0, "beta": 90.0, "gamma": 90.0}, "bulk_modulus_at_fixed_shape_and_sites_GPa": 98, "unstrained_gap_on_its_own_denser_mesh_eV": 0.78}, "structures_r2SCAN": {"about": "The atoms are those nearest the guest, in Å from it, with z along the fault's normal.", "cell_ang": [[11.54, -6.663, 0.0], [0.0, 13.325, 0.0], [0.0, 0.0, 37.723]], "at_a_height_of_-1.19_ang": ["Sb 0.000 0.000 0.000", "Si 2.089 1.206 -0.863", "Si 0.000 -2.412 -0.863", "Si -2.089 1.206 -0.863", "Si 0.000 0.000 2.577", "Si 1.940 3.377 0.005", "Si 3.895 -0.009 0.005", "Si -1.955 -3.368 0.004", "Si 1.955 -3.368 0.005", "Si -3.895 -0.009 0.005", "Si -1.939 3.377 0.005", "Si 0.000 -2.238 -3.200", "Si -1.938 1.119 -3.200", "Si 1.939 1.119 -3.200", "Si 1.957 1.130 3.196", "Si 0.000 -2.260 3.196", "Si -1.957 1.130 3.196"], "at_the_reference": ["Sb 0.000 0.000 0.000", "Si 2.087 1.204 -0.859", "Si -2.087 1.205 -0.860", "Si 0.000 -2.410 -0.860", "Si 0.000 -0.001 2.561", "Si 1.955 -3.367 0.006", "Si -3.893 -0.010 0.007", "Si -1.937 3.377 0.006", "Si 1.938 3.377 0.006", "Si 3.894 -0.010 0.006", "Si -1.955 -3.367 0.006", "Si 0.000 2.260 3.179", "Si -1.958 -1.131 3.179", "Si 1.958 -1.131 3.179", "Si 1.939 1.120 -3.197", "Si 0.000 -2.238 -3.198", "Si -1.939 1.120 -3.198"]}, "run_times": ["r²SCAN relaxation of the perfect crystal, in VASP (2 atoms): 40 s on 16 vCPUs (AMD EPYC).", "r²SCAN relaxation of a fault, with single points of it and of the perfect crystal, in VASP (24 atoms): 175 s on 32 vCPUs (Intel Xeon).", "a search of a guest's sites and forms on the learned potential PET-MAD (288 atoms): 95 s on 16 vCPUs (Intel Xeon).", "r²SCAN runs of the wide cell without a guest, in VASP, 2 runs (288 atoms): 749 to 2,987 s each on 32 vCPUs (AMD EPYC, Intel Xeon).", "r²SCAN relaxation and single point of a guest at one site, in VASP, 6 runs (288 atoms): 2,791 to 4,279 s each on 32 vCPUs (AMD EPYC).", "HSE06 single points on r²SCAN's structures, in VASP, 3 runs (288 atoms): 3,054 to 5,296 s each on 32 vCPUs (AMD EPYC, Intel Xeon).", "PBEsol search for the perfect crystal's volume, in VASP (2 atoms): 10 s on 16 vCPUs (Intel Xeon).", "PBEsol single points on r²SCAN's structures, in VASP, 3 runs (288 atoms): 511 to 635 s each on 32 vCPUs (AMD EPYC, Intel Xeon)."]}